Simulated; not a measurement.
{"material": "6H SiC(10-10) on Fm-3m PbS(100)", "family": "junctions of semiconductors and insulators", "design": {"substrate": "PbS", "film": "SiC 6H", "fit": 1}, "method": "One abrupt interface between two stoichiometric slabs in vacuum, at 0 K, with the film strained to the substrate. Indices are on the axes of each space group's standard setting. Each crystal was relaxed beforehand in r²SCAN+rVV10 in VASP. The learned potential PET-MAD ranked its faces and endings, and with D3 chose the arrangement, and but for magnetic metals and some other magnets set the film's thinning and inner displacements and each slab's far face, which DFT holds as they are. r²SCAN+rVV10 in our DFT code (PAW, 480 eV, dipole correction) relaxed up to 6 Å on each side of the interface, and the same atoms of each slab alone, for up to three pairs of endings. The values are those of the pair with the highest work of separation less the cost of its two cuts, which is the potential's less what the bare slabs gain in DFT. Band edges are those of the unstrained bulk crystals in HSE06, plus any spin–orbit shift, lined up by the atoms' potentials in each slab's middle, and followed to the interface along any field there. The spin–orbit shifts of PbS are HSE06's own, on that build. They're how far the whole zone's edges move, against the mean potential, when the coupling is turned on.", "check_against_measurements": {"summary": "The valence offsets were compared with published measurements on 103 pairs, whatever face was measured, and the conduction offsets on 40, many of them derived from measured gaps. They were 0.91 and 0.93 eV off (root mean square). Half of the valence offsets were within 0.38 eV, but 19 missed by over 1 eV, and the worst by 3.9 eV. Sorted afterwards, those with a face that is said to be made neutral by a partly filled plane, or with a warning of a field, did no better than predicting no change, and those with a gap of over 6 eV were about 1.2 eV off. The work and the dipole are unchecked. About a fifth of the library was added after this comparison: most of its magnets, ordered alloys and semimetals, every crystal of over 24 atoms, and those with Pr, Nd or a noble gas.", "properties": {"valence offset": {"bar": "missed, with a mean error in a change of 0.92 eV, against a bar of 0.35 and 1.76 for predicting no change", "least_change_taken_as_resolved": "0.95 eV"}, "conduction offset": {"bar": "missed, with a mean error in a change of 0.70 eV, against a bar of 0.35 and 1.42 for predicting no change", "least_change_taken_as_resolved": "0.95 eV"}}}, "known_limit": "Our DFT code often warns that a k-mesh, which is shifted off Γ, lacks the crystal's symmetry. For 107 bulk crystals with that warning, the HSE06 gaps were within 0.1 eV of VASP's. Its effect on the slabs is untested.", "warnings": ["Nothing tests how far the two crystals would react in time, or whether this interface could be grown. Other faces, endings or oxygen contents can give very different values."], "caution": "Some of these results are doubtful; see the notes after them.", "substrate": {"formula": "PbS", "space_group": "Fm-3m", "lattice_lengths_A": [5.944, 5.944, 5.944], "face": "(100)", "cells_in_the_ending": 1, "outer_planes_before_relaxing": "PbS, PbS at 3.0 Å", "on_the_relaxed_bare_face": "each element's outermost atom lies at a depth of 0.0 Å for Pb and 0.0 Å for S", "hse06_gap_eV": 0.3, "r2scan_rvv10_gap_without_spin_orbit_coupling_eV": 0.59, "spin_orbit_coupling_included": true, "bare_ionisation_energy_eV": 4.4, "bare_electron_affinity_eV": 4.1}, "film": {"formula": "SiC", "space_group": "P6_3mc (6H)", "lattice_lengths_A": [3.074, 3.074, 15.086], "face": "(10-10)", "cells_in_the_ending": 1, "outer_planes_before_relaxing": "SiC, Si₂C₂ at 0.9 Å, Si₂C₂ at 1.8 Å, Si₂C₂ at 2.7 Å (the cut goes through a plane of Si₂C₂, and leaves it partly filled, with SiC)", "on_the_relaxed_bare_face": "each element's outermost atom lies at a depth of 0.0 Å for C and 0.1 Å for Si", "note": "The lattice lengths are the unstrained crystal's, and the bare levels the strained film's.", "hse06_gap_eV": 2.91, "r2scan_rvv10_gap_without_spin_orbit_coupling_eV": 2.36, "spin_orbit_coupling_included": false, "bare_ionisation_energy_eV": 6.16, "bare_electron_affinity_eV": 3.24}, "fit": "2 cells of SiC(10-10) on 5 of PbS(100), with [1-210] along [001], in 88.3 Å² and 248 atoms; the film is strained by −1.5% and −3.3% in the plane and +1.0% along its normal", "values": {"valence_offset_eV": -1.37, "conduction_offset_eV": 1.24, "work_of_separation_J_per_m2": null, "shortest_distance_across_A": 1.83, "interface_dipole_eV": null, "alignment": "straddling (type I), with the lower conduction edge in PbS and the higher valence edge in PbS"}, "standard_errors": {}, "definitions": {"valence_offset_eV": "The film's valence edge less the substrate's.", "conduction_offset_eV": "The film's conduction edge less the substrate's.", "work_of_separation_J_per_m2": "The energy to part the interface into two relaxed slabs, with the film still strained.", "shortest_distance_across_A": "The shortest distance between an atom of the substrate and one of the film.", "interface_dipole_eV": "How far joining raises the film's levels against the substrate's, from where a common vacuum level puts them."}, "search": ["PbS ends, before relaxing and in one cell of its face, in PbS, PbS at 3.0 Å", "SiC ends, before relaxing and in one cell of its face, in SiC, Si₂C₂ at 0.9 Å, Si₂C₂ at 1.8 Å, Si₂C₂ at 2.7 Å (the cut goes through a plane of Si₂C₂, and leaves it partly filled, with SiC)"], "other_endings": null, "bonding": "shortest distance across 1.83 Å (C–S, the film's atom first); contacts within 1.17 times their covalent radii and 0.7 Å of both atoms' shortest: C–S 2.3 per nm² at 1.83–1.85 Å, Si–S 3.4 per nm² at 2.15–2.33 Å, C–Pb 3.4 per nm² at 2.36–2.54 Å, Si–Pb 4.5 per nm² at 2.73–2.95 Å", "structure": {"cell_A": [[4.203, 4.203, 0.0], [-12.61, 8.407, 0.0], [0.0, 0.0, 56.0]], "symbols": "Pb S Pb S Pb S Pb S Pb S Pb S Pb S Pb S Pb S Pb S Pb S Pb S Pb S Pb S Pb S Pb S Pb S Pb S Pb S Pb S Pb S Pb S Pb S Pb S Pb S Pb S Pb S Pb S Pb S Pb S Pb S Pb S Pb S Pb S Pb S Pb S Pb S Pb S Pb S Pb S Si C Si Si C C Si Si C C Si Si C C Si Si C C Si Si C C Si Si C C Si Si C C Si Si C C Si Si C C Si Si C C Si Si C C Si Si C C Si Si C C Si Si C C Si Si C C Si Si C C Si Si C C Si Si C C Si Si C C Si Si C C Si C Si C Si Si C C Si Si C C Si Si C C Si Si C C Si Si C C Si Si C C Si Si C C Si Si C C Si Si C C Si Si C C Si Si C C Si Si C C Si Si C C Si Si C C Si Si C C Si Si C C Si Si C C Si Si C C Si Si C C Si Si C C Si C", "substrate_atoms": 80, "positions_from_the_learned_potential_A": [[-6.3, 10.51, 7.11], [-8.4, 8.41, 7.15], [-8.4, 8.4, 9.93], [-6.3, 10.51, 9.88], [-6.3, 10.51, 13.04], [-8.41, 8.41, 13.04], [-8.41, 8.41, 16.01], [-6.3, 10.51, 16.01], [-6.3, 10.51, 18.98], [-8.41, 8.41, 18.98], [-8.41, 8.41, 21.95], [-6.3, 10.51, 21.95], [-6.48, 10.58, 24.79], [-8.33, 8.41, 24.76], [-9.04, 9.43, 28.46], [-10.66, 7.29, 29.02], [-2.1, 6.31, 7.11], [-4.2, 4.21, 7.15], [-4.2, 4.2, 9.93], [-2.1, 6.3, 9.88], [-2.1, 6.3, 13.04], [-4.2, 4.2, 13.04], [-4.2, 4.2, 16.01], [-2.1, 6.3, 16.01], [-2.1, 6.3, 18.98], [-4.2, 4.2, 18.98], [-4.2, 4.2, 21.95], [-2.1, 6.3, 21.95], [-2.14, 6.26, 24.79], [-4.09, 4.27, 24.7], [-5.13, 4.28, 27.85], [-3.19, 6.49, 28.36], [-6.3, 6.31, 7.11], [-4.2, 8.41, 7.15], [-4.2, 8.4, 9.93], [-6.3, 6.3, 9.88], [-6.3, 6.3, 13.04], [-4.2, 8.41, 13.04], [-4.2, 8.41, 16.01], [-6.3, 6.3, 16.01], [-6.3, 6.3, 18.98], [-4.2, 8.41, 18.98], [-4.2, 8.41, 21.95], [-6.3, 6.3, 21.95], [-6.4, 6.32, 24.85], [-4.07, 8.38, 24.79], [-5.38, 9.34, 27.61], [-7.38, 6.71, 28.0], [-10.5, 10.51, 7.11], [0.01, 0.01, 7.15], [-8.4, 12.61, 9.93], [-10.5, 10.51, 9.88], [2.1, 2.1, 13.04], [0.0, 0.0, 13.04], [0.0, 0.0, 16.01], [2.1, 2.1, 16.01], [2.1, 2.1, 18.98], [0.0, 0.0, 18.98], [0.0, 0.0, 21.95], [-10.51, 10.51, 21.95], [2.03, 2.22, 24.84], [-8.46, 12.49, 24.83], [2.81, 4.82, 29.78], [1.53, 2.1, 29.97], [-2.1, 2.1, 7.11], [0.01, 4.21, 7.15], [0.0, 4.2, 9.93], [-2.1, 2.1, 9.88], [-2.1, 2.1, 13.04], [0.0, 4.2, 13.04], [0.0, 4.2, 16.01], [-2.1, 2.1, 16.01], [-2.1, 2.1, 18.98], [0.0, 4.2, 18.98], [0.0, 4.2, 21.95], [-2.1, 2.1, 21.95], [-2.33, 2.12, 25.39], [0.07, 4.21, 24.81], [-1.23, 4.56, 29.12], [-3.21, 2.35, 27.95], [-0.71, 1.94, 48.78], [0.5, 0.74, 48.89], [-1.55, 4.89, 48.01], [-8.43, 11.78, 48.21], [-0.26, 3.6, 48.16], [-7.18, 10.52, 47.96], [-9.78, 6.82, 47.31], [-2.27, 7.71, 47.0], [-4.31, 9.75, 47.05], [-0.94, 6.39, 47.15], [0.3, 3.05, 46.27], [-7.1, 6.24, 46.21], [-5.77, 4.91, 46.1], [1.59, 1.75, 46.32], [-0.45, 5.89, 45.35], [-11.61, 8.64, 45.42], [0.86, 4.58, 45.4], [-10.3, 7.33, 45.38], [-8.83, 7.96, 44.48], [-5.34, 4.47, 44.36], [-7.51, 6.65, 44.4], [-4.02, 3.16, 44.43], [-0.76, 2.0, 43.6], [-3.94, 9.38, 43.51], [-2.61, 8.05, 43.48], [0.55, 0.69, 43.62], [-1.47, 4.81, 42.66], [-8.48, 11.82, 42.69], [-0.16, 3.5, 42.67], [-7.16, 10.5, 42.68], [-9.88, 6.91, 41.76], [-2.17, 7.61, 41.74], [-4.36, 9.8, 41.75], [-0.86, 6.3, 41.75], [0.28, 3.06, 40.9], [-7.08, 6.21, 40.83], [-5.76, 4.89, 40.82], [1.6, 1.74, 40.92], [-0.42, 5.86, 39.97], [-11.63, 8.66, 40.0], [0.89, 4.55, 39.98], [-10.32, 7.35, 39.99], [-8.83, 7.96, 39.07], [-5.33, 4.46, 39.05], [-7.52, 6.65, 39.06], [-4.01, 3.15, 39.06], [-0.77, 2.01, 38.21], [-3.93, 9.36, 38.14], [-2.61, 8.05, 38.13], [0.55, 0.69, 38.23], [-1.47, 4.81, 37.29], [-8.48, 11.82, 37.31], [-0.16, 3.5, 37.29], [-7.16, 10.5, 37.3], [-9.88, 6.91, 36.38], [-2.17, 7.61, 36.36], [-4.36, 9.8, 36.37], [-0.86, 6.3, 36.37], [0.27, 3.07, 35.52], [-7.07, 6.21, 35.44], [-5.76, 4.89, 35.43], [1.6, 1.74, 35.55], [-0.41, 5.87, 34.59], [-11.63, 8.67, 34.63], [0.91, 4.55, 34.63], [-10.32, 7.34, 34.6], [-8.84, 7.96, 33.68], [-5.3, 4.44, 33.64], [-7.52, 6.66, 33.66], [-3.99, 3.13, 33.64], [-0.79, 2.03, 32.81], [-3.91, 9.36, 32.75], [-2.61, 8.04, 32.74], [0.56, 0.7, 32.87], [-1.46, 4.8, 31.97], [-8.48, 11.83, 31.99], [-0.19, 3.53, 32.07], [-7.19, 10.48, 31.91], [-9.92, 6.9, 31.01], [-2.09, 7.56, 30.96], [-4.35, 9.83, 30.96], [-0.87, 6.24, 31.02], [-7.0, 6.17, 30.07], [-5.73, 4.86, 30.1], [1.4, 4.05, 48.78], [2.6, 2.85, 48.89], [-3.66, 2.79, 48.01], [-10.54, 9.67, 48.21], [1.84, 5.7, 48.16], [-9.28, 8.41, 47.96], [-7.68, 8.92, 47.31], [-4.37, 5.61, 47.0], [-6.42, 7.65, 47.05], [-3.05, 4.28, 47.15], [2.4, 5.15, 46.27], [-5.0, 8.34, 46.21], [-3.67, 7.01, 46.1], [3.69, 3.85, 46.32], [-2.55, 3.79, 45.35], [-9.51, 10.74, 45.42], [-1.24, 2.48, 45.4], [-8.2, 9.44, 45.38], [-6.73, 10.06, 44.48], [-3.23, 6.57, 44.36], [-5.41, 8.75, 44.4], [-1.92, 5.26, 44.43], [1.34, 4.1, 43.6], [-6.04, 7.28, 43.51], [-4.71, 5.95, 43.48], [2.65, 2.79, 43.62], [-3.58, 2.71, 42.66], [-10.58, 9.71, 42.69], [1.94, 5.6, 42.67], [-9.27, 8.4, 42.68], [-7.78, 9.02, 41.76], [-4.27, 5.51, 41.74], [-6.47, 7.7, 41.75], [-2.96, 4.2, 41.75], [2.38, 5.16, 40.9], [-4.98, 8.31, 40.83], [-3.66, 6.99, 40.82], [3.7, 3.84, 40.92], [-2.52, 3.76, 39.97], [-9.53, 10.77, 40.0], [-1.21, 2.45, 39.98], [-8.21, 9.45, 39.99], [-6.73, 10.07, 39.07], [-3.22, 6.56, 39.05], [-5.41, 8.75, 39.06], [-1.91, 5.25, 39.06], [1.33, 4.11, 38.21], [-6.03, 7.26, 38.14], [-4.71, 5.94, 38.13], [2.65, 2.79, 38.23], [-3.58, 2.71, 37.29], [-10.58, 9.71, 37.31], [1.94, 5.6, 37.29], [-9.27, 8.4, 37.3], [-7.78, 9.02, 36.38], [-4.27, 5.51, 36.36], [-6.47, 7.7, 36.37], [-2.96, 4.2, 36.37], [2.38, 5.16, 35.53], [-4.97, 8.31, 35.45], [-3.67, 7.0, 35.45], [3.71, 3.84, 35.55], [-2.53, 3.75, 34.58], [-9.53, 10.77, 34.64], [-1.21, 2.43, 34.63], [-8.22, 9.44, 34.61], [-6.74, 10.06, 33.69], [-3.22, 6.56, 33.67], [-5.41, 8.76, 33.66], [-1.92, 5.27, 33.75], [1.32, 4.12, 32.81], [-6.02, 7.26, 32.75], [-4.71, 5.95, 32.74], [2.66, 2.8, 32.89], [-3.52, 2.66, 31.74], [-10.6, 9.77, 31.95], [1.98, 5.56, 31.91], [-9.32, 8.4, 31.89], [-7.83, 9.01, 30.96], [-4.22, 5.43, 30.96], [-6.47, 7.71, 30.96], [-2.9, 4.21, 31.02], [-4.94, 8.31, 30.1], [-3.64, 6.98, 30.07]], "relaxed_positions_A": [[-6.3, 10.51, 7.11], [-8.4, 8.41, 7.15], [-8.4, 8.4, 9.93], [-6.3, 10.51, 9.88], [-6.3, 10.51, 13.04], [-8.41, 8.41, 13.04], [-8.41, 8.41, 16.01], [-6.3, 10.51, 16.01], [-6.3, 10.51, 18.98], [-8.41, 8.41, 18.98], [-8.41, 8.41, 21.95], [-6.3, 10.51, 21.95], [-6.45, 10.64, 24.73], [-8.39, 8.46, 24.76], [-8.74, 9.22, 28.15], [-10.66, 7.47, 28.94], [-2.1, 6.31, 7.11], [-4.2, 4.21, 7.15], [-4.2, 4.2, 9.93], [-2.1, 6.3, 9.88], [-2.1, 6.3, 13.04], [-4.2, 4.2, 13.04], [-4.2, 4.2, 16.01], [-2.1, 6.3, 16.01], [-2.1, 6.3, 18.98], [-4.2, 4.2, 18.98], [-4.2, 4.2, 21.95], [-2.1, 6.3, 21.95], [-2.15, 6.27, 24.8], [-4.22, 4.28, 24.84], [-4.54, 3.88, 28.12], [-3.19, 6.49, 28.2], [-6.3, 6.31, 7.11], [-4.2, 8.41, 7.15], [-4.2, 8.4, 9.93], [-6.3, 6.3, 9.88], [-6.3, 6.3, 13.04], [-4.2, 8.41, 13.04], [-4.2, 8.41, 16.01], [-6.3, 6.3, 16.01], [-6.3, 6.3, 18.98], [-4.2, 8.41, 18.98], [-4.2, 8.41, 21.95], [-6.3, 6.3, 21.95], [-6.34, 6.31, 24.8], [-4.14, 8.41, 24.84], [-5.35, 9.29, 27.44], [-7.35, 6.75, 27.87], [-10.5, 10.51, 7.11], [0.01, 0.01, 7.15], [-8.4, 12.61, 9.93], [-10.5, 10.51, 9.88], [2.1, 2.1, 13.04], [0.0, 0.0, 13.04], [0.0, 0.0, 16.01], [2.1, 2.1, 16.01], [2.1, 2.1, 18.98], [0.0, 0.0, 18.98], [0.0, 0.0, 21.95], [-10.51, 10.51, 21.95], [2.03, 2.15, 24.82], [-8.43, 12.66, 24.83], [2.93, 4.59, 29.86], [0.73, 2.54, 30.39], [-2.1, 2.1, 7.11], [0.01, 4.21, 7.15], [0.0, 4.2, 9.93], [-2.1, 2.1, 9.88], [-2.1, 2.1, 13.04], [0.0, 4.2, 13.04], [0.0, 4.2, 16.01], [-2.1, 2.1, 16.01], [-2.1, 2.1, 18.98], [0.0, 4.2, 18.98], [0.0, 4.2, 21.95], [-2.1, 2.1, 21.95], [-2.14, 2.0, 24.99], [0.01, 4.21, 24.8], [-1.17, 4.67, 28.8], [-2.35, 1.48, 27.97], [-0.67, 1.89, 48.66], [0.53, 0.69, 48.78], [-1.52, 4.84, 47.9], [-8.4, 11.72, 48.09], [-0.22, 3.55, 48.04], [-7.14, 10.46, 47.84], [-9.75, 6.76, 47.2], [-2.24, 7.66, 46.88], [-4.28, 9.7, 46.93], [-0.91, 6.33, 47.03], [0.33, 2.99, 46.16], [-7.06, 6.18, 46.1], [-5.74, 4.86, 45.99], [1.62, 1.69, 46.2], [-0.41, 5.83, 45.23], [-11.57, 8.59, 45.3], [0.9, 4.52, 45.28], [-10.27, 7.28, 45.27], [-8.79, 7.91, 44.36], [-5.3, 4.42, 44.25], [-7.48, 6.59, 44.28], [-3.99, 3.1, 44.32], [-0.73, 1.95, 43.48], [-3.91, 9.33, 43.39], [-2.58, 8.0, 43.36], [0.58, 0.64, 43.5], [-1.44, 4.76, 42.55], [-8.44, 11.76, 42.57], [-0.13, 3.44, 42.56], [-7.13, 10.45, 42.56], [-9.85, 6.86, 41.64], [-2.14, 7.56, 41.62], [-4.33, 9.75, 41.63], [-0.82, 6.24, 41.63], [0.31, 3.0, 40.78], [-7.04, 6.16, 40.71], [-5.72, 4.84, 40.7], [1.63, 1.69, 40.8], [-0.39, 5.81, 39.86], [-11.6, 8.61, 39.88], [0.93, 4.49, 39.87], [-10.28, 7.29, 39.87], [-8.79, 7.91, 38.95], [-5.29, 4.41, 38.93], [-7.48, 6.6, 38.94], [-3.98, 3.09, 38.94], [-0.74, 1.95, 38.1], [-3.89, 9.31, 38.02], [-2.57, 7.99, 38.01], [0.58, 0.64, 38.11], [-1.44, 4.76, 37.17], [-8.44, 11.76, 37.19], [-0.13, 3.44, 37.18], [-7.13, 10.45, 37.18], [-9.85, 6.86, 36.26], [-2.14, 7.56, 36.24], [-4.33, 9.75, 36.25], [-0.82, 6.24, 36.25], [0.3, 3.01, 35.42], [-7.04, 6.16, 35.32], [-5.72, 4.84, 35.31], [1.62, 1.69, 35.43], [-0.39, 5.83, 34.46], [-11.6, 8.6, 34.55], [0.92, 4.5, 34.52], [-10.28, 7.29, 34.49], [-8.81, 7.93, 33.55], [-5.28, 4.39, 33.52], [-7.49, 6.62, 33.54], [-3.96, 3.08, 33.5], [-0.79, 1.93, 32.77], [-3.88, 9.32, 32.61], [-2.57, 7.99, 32.6], [0.55, 0.62, 32.79], [-1.43, 4.74, 31.74], [-8.42, 11.72, 31.95], [-0.06, 3.37, 31.85], [-7.15, 10.44, 31.77], [-9.88, 6.9, 30.85], [-2.08, 7.52, 30.83], [-4.33, 9.81, 30.83], [-0.81, 6.18, 30.81], [-6.97, 6.14, 29.94], [-5.7, 4.83, 29.97], [1.43, 3.99, 48.66], [2.63, 2.79, 48.78], [-3.62, 2.74, 47.9], [-10.5, 9.62, 48.09], [1.88, 5.65, 48.04], [-9.24, 8.36, 47.84], [-7.65, 8.86, 47.2], [-4.34, 5.56, 46.88], [-6.38, 7.6, 46.93], [-3.01, 4.23, 47.03], [2.43, 5.09, 46.16], [-4.96, 8.28, 46.1], [-3.64, 6.96, 45.99], [3.73, 3.8, 46.2], [-2.51, 3.73, 45.23], [-9.47, 10.69, 45.3], [-1.2, 2.42, 45.28], [-8.16, 9.38, 45.27], [-6.69, 10.01, 44.36], [-3.2, 6.52, 44.25], [-5.38, 8.7, 44.28], [-1.88, 5.21, 44.32], [1.37, 4.05, 43.48], [-6.01, 7.22, 43.39], [-4.68, 5.9, 43.36], [2.68, 2.74, 43.5], [-3.54, 2.66, 42.55], [-10.54, 9.66, 42.57], [1.98, 5.54, 42.56], [-9.23, 8.35, 42.56], [-7.74, 8.96, 41.64], [-4.24, 5.46, 41.62], [-6.43, 7.65, 41.63], [-2.92, 4.14, 41.63], [2.42, 5.11, 40.78], [-4.94, 8.26, 40.71], [-3.62, 6.94, 40.7], [3.73, 3.79, 40.8], [-2.49, 3.71, 39.86], [-9.49, 10.71, 39.88], [-1.18, 2.39, 39.87], [-8.18, 9.4, 39.87], [-6.69, 10.01, 38.95], [-3.19, 6.51, 38.93], [-5.38, 8.7, 38.94], [-1.87, 5.19, 38.94], [1.36, 4.06, 38.1], [-5.99, 7.21, 38.02], [-4.67, 5.89, 38.01], [2.68, 2.74, 38.11], [-3.54, 2.66, 37.17], [-10.54, 9.66, 37.19], [1.98, 5.54, 37.18], [-9.23, 8.35, 37.18], [-7.74, 8.96, 36.26], [-4.24, 5.46, 36.24], [-6.43, 7.65, 36.25], [-2.92, 4.14, 36.25], [2.4, 5.11, 35.43], [-4.93, 8.25, 35.33], [-3.61, 6.94, 35.31], [3.72, 3.79, 35.44], [-2.51, 3.71, 34.46], [-9.49, 10.71, 34.55], [-1.19, 2.4, 34.52], [-8.18, 9.4, 34.49], [-6.69, 10.0, 33.57], [-3.17, 6.5, 33.52], [-5.37, 8.71, 33.54], [-1.85, 5.17, 33.54], [1.37, 4.1, 32.77], [-5.98, 7.21, 32.62], [-4.66, 5.9, 32.62], [2.68, 2.75, 32.79], [-3.5, 2.62, 31.62], [-10.61, 9.71, 31.91], [1.99, 5.52, 31.81], [-9.3, 8.41, 31.75], [-7.79, 8.97, 30.79], [-4.2, 5.42, 30.85], [-6.43, 7.67, 30.84], [-2.88, 4.13, 30.8], [-4.92, 8.29, 29.94], [-3.61, 6.94, 29.93]], "largest_force_eV_per_A": 0.105}, "notes_on_the_results": {"warnings": ["Spin–orbit coupling may close or invert PbS's gap, so its edges may be out by a few tenths of an eV.", "Alone, the slab of SiC has states deep in its gap, as a face that isn't fully reconstructed does. Its bare levels, the dipole and the work may therefore be far from a real surface's, and so may the line-up where the crystals hardly bond.", "The joined cell has next to no gap in r²SCAN, so the offsets depend on how the states there are filled.", "The joined cell has rearranged, moving an atom of S in PbS by 2.9 Å, and another search could end elsewhere.", "The comparison with measurements had no search of the whole zone, and took every spin–orbit shift from r²SCAN, so it doesn't test how the edges of PbS are found here."], "why_null": "Values of work_of_separation_J_per_m2, interface_dipole_eV and other_endings that aren't known to be sound are left out."}, "run_times": ["structure search with the learned potential PET-MAD and D3 (248 atoms): 1,419 s on 16 vCPUs (AMD EPYC).", "r²SCAN+rVV10 potentials and edges of a bulk crystal in our DFT code, 2 runs (2 to 12 atoms): 5 to 10 s each on 16 vCPUs (AMD EPYC).", "HSE06 band edges of a bulk crystal in our DFT code, 2 runs (2 to 12 atoms): 8 to 13 s each on 16 vCPUs (AMD EPYC, Intel Xeon).", "r²SCAN+rVV10 relaxation of a slab in our DFT code, 9 runs (80 to 248 atoms): 32 to 3,912 s each on 16 vCPUs (AMD EPYC, Intel Xeon).", "r²SCAN+rVV10 single point of a slab in our DFT code, 7 runs (80 to 248 atoms): 23 to 417 s each on 16 vCPUs (AMD EPYC).", "HSE06 band edges of PbS, at listed points and over the zone, in our DFT code (2 atoms): 9 s on 16 vCPUs (AMD EPYC).", "HSE06 band edges of PbS over the zone, without and with spin–orbit coupling, each started from r²SCAN, in our DFT code (2 atoms): 54 s on 16 vCPUs (Intel Xeon).", "HSE06 band edges of SiC, at listed points and over the zone, in our DFT code (12 atoms): 10 s on 16 vCPUs (AMD EPYC)."]}